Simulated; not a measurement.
{"formula": "Ca2NiSn3", "space_group": "Fmmm", "property": "plasma frequency and Fermi velocity", "method": {"name": "r²SCAN", "program": "The DFT code and BoltzTraP2 26.3.1", "known_error": "In our tests on 28 metals, its plasma frequencies missed the measured ones by 13% in the median and were mostly too high, most of all in the magnets Fe and FeSn, at 1.7 and 2.6 times the measured."}, "notes": ["BoltzTraP2 interpolated the bands from 5836 irreducible k-points. The sums over the Fermi surface are at 300 K, without spin–orbit coupling. The plasma frequency is Drude's, unscreened. All electrons are taken to have one mean free path λ, which isn't calculated. Correlations that make electrons heavier are left out."], "values": {"plasma_frequency_eV": 3.08, "rms_fermi_velocity_1e5_m_per_s": 4.64, "resistivity_times_mean_free_path_1e-16_ohm_m2": 25.9, "lowest_plasma_frequency_eV": 2.8, "highest_plasma_frequency_eV": 3.25, "resistivity_times_mean_free_path_along_best_axis_1e-16_ohm_m2": 23.2, "resistivity_times_mean_free_path_along_worst_axis_1e-16_ohm_m2": 29.8}, "structure": {"cell": {"a": 9.08, "b": 8.824, "c": 15.766}, "sites": [["Ca", "8f", 0.25, 0.25, 0.25], ["Ca", "8h", 0, 0.2463, 0], ["Ni", "8i", 0, 0, 0.3318], ["Sn", "8i", 0, 0, 0.1772], ["Sn", "16n", 0.2312, 0, 0.4113]], "relaxed_in": "r²SCAN", "starting_structure": "a guess, made by putting other elements into a known structure and scaling its cell"}, "ground_state": {"method": "r²SCAN", "program": "dft", "energy_above_hull_meV_per_atom": 107, "magnetic_order": "none"}, "notes_on_the_results": {"notes": ["The plasma frequency is 3.25 eV along c, 3.16 along a and 2.80 along b, with a root mean square of 3.08. On their own k-mesh, these sums have 0.44 states per eV and atom at the Fermi level.", "The resistivity times λ is 23.2 × 10⁻¹⁶ Ω m² along c, 25.5 along a and 29.8 along b, with a harmonic mean of 25.9."]}, "run_times": {"this_property": ["r²SCAN single point with band energies, 15 runs (12 atoms, 147 k-points): from 16 s (bands at 50 k-points) to 2.1 min (bands at 1,459 k-points) on 16 vCPUs, summing to 15 min.", "BoltzTraP2, band interpolation and Boltzmann transport, 5 runs (12 atoms, 7 bands): from 3 s (50 irreducible k-points) to 33 s (2,116 irreducible k-points) on 4 vCPUs (AMD EPYC), summing to 52 s.", "BoltzTraP2, band interpolation and Boltzmann transport (12 atoms, 7 bands, 5,836 irreducible k-points): 3.9 min on 32 vCPUs (AMD EPYC).", "Together these used 6.1 vCPU-hours."]}}